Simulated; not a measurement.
{"series": "Wet etching of Si(CH₃)(OH)₂–OSiH₃ by F⁻", "what_changes": "the number of explicit waters", "about": "These values are gathered from the members' own records, and the series may have further members that aren't given here. A pair of members is compared in the methods that have both. The methods disagree on it if two put it in opposite orders, each by more than any stated margin, and it's otherwise too close to tell if one is within that margin. Signs are counted likewise. A percentage is null where the mean size is within the margin. Agreement between methods doesn't show that they're right.", "quantities": [{"quantity": "the free-energy barrier at 25 °C, in kJ/mol, as the largest rise from the separate reactants, their complex or an intermediate", "methods_and_checks": ["Each cluster is a free molecule, whose name gives the bond that breaks after a dash, or as atoms 1 and 2 of its SMILES, and one step's rate isn't a film's etch rate. The functionals' values are def2-TZVPD single points by PySCF 2.15.1, in SMD water unless another continuum is named, on B3LYP-D4's structures, which a learned potential proposed, and with B3LYP-D4's vibrations. Any CCSD(T) is Psi4 1.11's DLPNO, with MP2's correction to the basis limit and ωB97M-V's solvation. The separate reactants are the cluster alone, and the etchant with its waters, each at 1 mol/L but for water, which is pure. Every method's barrier is along the path whose top is the lowest found by ωB97M-V, though it may start from a minimum beside that path, and every method's highest free energy is on that same path, which needn't be the lowest by the other methods. These calculations missed their check against measurements. ωB97M-V's barriers are 13 kJ/mol (17%) off on average for molecules in water, and order 49 of 53 clearly different pairs rightly, but its differences are about as far off as the measured ones are large. Against films' etch rates it's 27 kJ/mol (30%) off for Si, Ge and their compounds, and 44 (54%) too low for metals' oxides. It orders only 24 of 35 clear pairs of films rightly, and wrongly makes nitride faster than silica in dilute HF, and Ge slower than Si in H₂O₂.", {"for": ["no further water molecules", "1 further water molecule"], "about": "The continuum alone hydrates a small ion too weakly, so with few waters the separate reactants lie too high, by tens of kJ/mol where there are none, and the levels above them are too low. The barrier can still be much higher, with so little water to carry a proton or hydrate the group that leaves."}], "members": [{"member": "no further water molecules", "note": "Associative.", "ωB97M-V": 33.8, "PBE0-D3(BJ)": 39.3, "r²SCAN-D4": 35.5, "LC-ωPBE-D3(BJ)": 42.5, "CCSD(T)": 31.3, "ωB97M-V in C-PCM": 36.6}, {"member": "1 further water molecule", "note": "Associative.", "ωB97M-V": 39.5, "PBE0-D3(BJ)": 46.3, "r²SCAN-D4": 41.9, "LC-ωPBE-D3(BJ)": 47.1, "CCSD(T)": 36.7, "ωB97M-V in C-PCM": 42.2}, {"member": "2 further water molecules", "note": "Associative.", "ωB97M-V": 47.7, "PBE0-D3(BJ)": 52.1, "r²SCAN-D4": 45.4, "LC-ωPBE-D3(BJ)": 57.7, "CCSD(T)": 48.5, "ωB97M-V in C-PCM": 47.8}, {"member": "3 further water molecules", "note": "Associative.", "ωB97M-V": 64.0, "PBE0-D3(BJ)": 66.6, "r²SCAN-D4": 56.5, "LC-ωPBE-D3(BJ)": 74.8, "CCSD(T)": 67.0, "ωB97M-V in C-PCM": 60.1}, {"member": "4 further water molecules", "note": "Associative.", "ωB97M-V": 78.4, "PBE0-D3(BJ)": 79.3, "r²SCAN-D4": 69.2, "LC-ωPBE-D3(BJ)": 89.7, "ωB97M-V in C-PCM": 70.3}, {"member": "6 further water molecules", "note": "Associative.", "ωB97M-V": 76.3, "PBE0-D3(BJ)": 72.5, "r²SCAN-D4": 66.1, "LC-ωPBE-D3(BJ)": 86.6, "ωB97M-V in C-PCM": 62.1}], "agreement": {"margin": 4.0, "all methods": {"on_each_member's_sign": {"agree": 6, "disagree": 0}, "on_each_pair's_order": {"agree": 12, "disagree": 0, "too_close_to_tell": 3}}, "PBE0-D3(BJ) against ωB97M-V": {"on_each_member's_sign": {"agree": 6, "disagree": 0}, "on_each_pair's_order": {"agree": 14, "disagree": 0, "too_close_to_tell": 1}, "mean_difference": 2.73, "mean_absolute_difference_as_percent_of_the_mean_size": 7.1, "mean_absolute_difference_in_changes_between_members_as_percent_of_their_mean_size": 19.6}, "r²SCAN-D4 against ωB97M-V": {"on_each_member's_sign": {"agree": 6, "disagree": 0}, "on_each_pair's_order": {"agree": 13, "disagree": 0, "too_close_to_tell": 2}, "mean_difference": -4.18, "mean_absolute_difference_as_percent_of_the_mean_size": 9.8, "mean_absolute_difference_in_changes_between_members_as_percent_of_their_mean_size": 28.9}, "LC-ωPBE-D3(BJ) against ωB97M-V": {"on_each_member's_sign": {"agree": 6, "disagree": 0}, "on_each_pair's_order": {"agree": 14, "disagree": 0, "too_close_to_tell": 1}, "mean_difference": 9.78, "mean_absolute_difference_as_percent_of_the_mean_size": 17.3, "mean_absolute_difference_in_changes_between_members_as_percent_of_their_mean_size": 7.2}, "ωB97M-V in C-PCM against ωB97M-V": {"on_each_member's_sign": {"agree": 6, "disagree": 0}, "on_each_pair's_order": {"agree": 13, "disagree": 0, "too_close_to_tell": 2}, "mean_difference": -3.43, "mean_absolute_difference_as_percent_of_the_mean_size": 9.4, "mean_absolute_difference_in_changes_between_members_as_percent_of_their_mean_size": 34.7}, "CCSD(T) against ωB97M-V": {"on_each_member's_sign": {"agree": 4, "disagree": 0}, "on_each_pair's_order": {"agree": 6, "disagree": 0}, "mean_difference": -0.375, "mean_absolute_difference_as_percent_of_the_mean_size": 4.9, "mean_absolute_difference_in_changes_between_members_as_percent_of_their_mean_size": 21.0}}}, {"quantity": "the path's highest free energy above the separate reactants at 25 °C, in kJ/mol", "methods_and_checks": ["Each cluster is a free molecule, whose name gives the bond that breaks after a dash, or as atoms 1 and 2 of its SMILES, and one step's rate isn't a film's etch rate. The functionals' values are def2-TZVPD single points by PySCF 2.15.1, in SMD water unless another continuum is named, on B3LYP-D4's structures, which a learned potential proposed, and with B3LYP-D4's vibrations. Any CCSD(T) is Psi4 1.11's DLPNO, with MP2's correction to the basis limit and ωB97M-V's solvation. The separate reactants are the cluster alone, and the etchant with its waters, each at 1 mol/L but for water, which is pure. Every method's barrier is along the path whose top is the lowest found by ωB97M-V, though it may start from a minimum beside that path, and every method's highest free energy is on that same path, which needn't be the lowest by the other methods. These calculations missed their check against measurements. ωB97M-V's barriers are 13 kJ/mol (17%) off on average for molecules in water, and order 49 of 53 clearly different pairs rightly, but its differences are about as far off as the measured ones are large. Against films' etch rates it's 27 kJ/mol (30%) off for Si, Ge and their compounds, and 44 (54%) too low for metals' oxides. It orders only 24 of 35 clear pairs of films rightly, and wrongly makes nitride faster than silica in dilute HF, and Ge slower than Si in H₂O₂.", {"for": ["no further water molecules", "1 further water molecule"], "about": "The continuum alone hydrates a small ion too weakly, so with few waters the separate reactants lie too high, by tens of kJ/mol where there are none, and the levels above them are too low. The barrier can still be much higher, with so little water to carry a proton or hydrate the group that leaves."}], "members": [{"member": "no further water molecules", "ωB97M-V": -4.7, "PBE0-D3(BJ)": -3.0, "r²SCAN-D4": -14.3, "LC-ωPBE-D3(BJ)": 7.8, "CCSD(T)": -8.5, "ωB97M-V in C-PCM": -1.3}, {"member": "1 further water molecule", "ωB97M-V": 23.9, "PBE0-D3(BJ)": 26.9, "r²SCAN-D4": 17.5, "LC-ωPBE-D3(BJ)": 34.7, "CCSD(T)": 21.7, "ωB97M-V in C-PCM": 24.6}, {"member": "2 further water molecules", "ωB97M-V": 47.7, "PBE0-D3(BJ)": 52.1, "r²SCAN-D4": 41.7, "LC-ωPBE-D3(BJ)": 57.7, "CCSD(T)": 48.5, "ωB97M-V in C-PCM": 47.8}, {"member": "3 further water molecules", "ωB97M-V": 64.0, "PBE0-D3(BJ)": 66.6, "r²SCAN-D4": 56.5, "LC-ωPBE-D3(BJ)": 74.8, "CCSD(T)": 67.0, "ωB97M-V in C-PCM": 60.1}, {"member": "4 further water molecules", "ωB97M-V": 78.4, "PBE0-D3(BJ)": 79.3, "r²SCAN-D4": 69.2, "LC-ωPBE-D3(BJ)": 89.7, "ωB97M-V in C-PCM": 70.3}, {"member": "6 further water molecules", "ωB97M-V": 76.3, "PBE0-D3(BJ)": 72.5, "r²SCAN-D4": 66.1, "LC-ωPBE-D3(BJ)": 86.6, "ωB97M-V in C-PCM": 62.1}], "agreement": {"margin": 4.0, "all methods": {"on_each_member's_sign": {"agree": 5, "disagree": 1}, "on_each_pair's_order": {"agree": 13, "disagree": 0, "too_close_to_tell": 2}}, "PBE0-D3(BJ) against ωB97M-V": {"on_each_member's_sign": {"agree": 5, "disagree": 0, "too_close_to_tell": 1}, "on_each_pair's_order": {"agree": 14, "disagree": 0, "too_close_to_tell": 1}, "mean_difference": 1.47, "mean_absolute_difference_as_percent_of_the_mean_size": 5.6, "mean_absolute_difference_in_changes_between_members_as_percent_of_their_mean_size": 8.2}, "r²SCAN-D4 against ωB97M-V": {"on_each_member's_sign": {"agree": 6, "disagree": 0}, "on_each_pair's_order": {"agree": 14, "disagree": 0, "too_close_to_tell": 1}, "mean_difference": -8.15, "mean_absolute_difference_as_percent_of_the_mean_size": 16.6, "mean_absolute_difference_in_changes_between_members_as_percent_of_their_mean_size": 5.5}, "LC-ωPBE-D3(BJ) against ωB97M-V": {"on_each_member's_sign": {"agree": 5, "disagree": 1}, "on_each_pair's_order": {"agree": 14, "disagree": 0, "too_close_to_tell": 1}, "mean_difference": 10.9, "mean_absolute_difference_as_percent_of_the_mean_size": 22.3, "mean_absolute_difference_in_changes_between_members_as_percent_of_their_mean_size": 2.6}, "ωB97M-V in C-PCM against ωB97M-V": {"on_each_member's_sign": {"agree": 5, "disagree": 0, "too_close_to_tell": 1}, "on_each_pair's_order": {"agree": 13, "disagree": 0, "too_close_to_tell": 2}, "mean_difference": -3.67, "mean_absolute_difference_as_percent_of_the_mean_size": 10.3, "mean_absolute_difference_in_changes_between_members_as_percent_of_their_mean_size": 20.1}, "CCSD(T) against ωB97M-V": {"on_each_member's_sign": {"agree": 4, "disagree": 0}, "on_each_pair's_order": {"agree": 6, "disagree": 0}, "mean_difference": -0.55, "mean_absolute_difference_as_percent_of_the_mean_size": 7.0, "mean_absolute_difference_in_changes_between_members_as_percent_of_their_mean_size": 10.2}}}]}